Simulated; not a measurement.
{"formula": "K2Ge4O7", "space_group": "P-3m1", "property": "Bader charges", "method": {"name": "r²SCAN, with Bader's analysis of the density", "program": "our DFT code", "known_error": "In our tests on over 100 crystals, our DFT code's and VASP's mean charges of an element differed by 0.01 e in the median, and by about 0.3 e at most, in perchlorates, where our DFT code's match a calculation with all the electrons."}, "notes": ["Sites are numbered by element in the order of the structure's list, and are given only where an element's atoms differ by 0.05 e or more.", "A Bader charge is not an oxidation state: in a salt it's usually smaller, and in an alloy it also counts how the atoms share the space.", "Our own script averages the atoms' charges, and gives any maximum of the density on a bond between two like atoms of a non-metal or metalloid to those atoms.", "The remaining notes are on the crystal's structure and ground state.", "The gap in r²SCAN is typically 20 to 30% too narrow, by our tests."], "structure": {"cell": {"a": 5.541, "c": 7.918}, "sites": [["K", "2d", "1/3", "2/3", 0.4045], ["Ge", "2c", 0, 0, 0.2188], ["Ge", "2d", "1/3", "2/3", 0.8473], ["O", "1a", 0, 0, 0], ["O", "6i", 0.1717, 0.8283, 0.7068]], "relaxed_in": "r²SCAN", "starting_structure": "a guess, made by putting other elements into another crystal's structure, and relaxing or resizing it with learned potentials"}, "values": {"mean_charges_e": {"K": 0.87, "Ge": 1.9, "O": -1.33}, "charges_of_unlike_sites_e": {"Ge1": 2.5, "Ge2": 1.29, "O1": -1.38, "O2": -1.32}, "mean_basin_volumes_Å3": {"K": 18.9, "Ge": 15.2, "O": 16.0}}, "ground_state": {"method": "r²SCAN", "program": "our DFT code", "energy_above_hull_meV_per_atom": 0, "magnetic_order": "none"}, "run_times": {"this_property": ["Our DFT code, r²SCAN single point with Bader charges (13 atoms, 240 k-points): 24 s on 4 vCPUs (Intel Xeon)."]}}